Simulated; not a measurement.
{"formula": "ZrVAt6", "space_group": "P-31m", "property": "magnetic ordering temperature, exchange couplings and magnons", "method": {"name": "r²SCAN linear response, with a classical Monte Carlo", "program": "The DFT code and UppASD 6.0.2"}, "notes": ["The spins are turned slightly, with all the electrons free to relax, and the energy is mapped on E = −Σ J e·e over pairs of unit vectors, so a positive J favours parallel spins.", "The magnons are from linear spin-wave theory without anisotropy.", "The Curie–Weiss temperature is much rougher than an ordering temperature, and can have the wrong sign where couplings compete.", "A coupling's neighbours are the number of such pairs that an atom of its first site has, on average.", "With the same couplings, quantum spins S would have mean-field and Curie–Weiss temperatures (S + 1)/S times as large as these classical ones.", "The values leave out spin–orbit coupling.", "The remaining notes are on the crystal's structure and ground state.", "Nearly all the compounds of At from which the hull is built are copies of like elements' compounds, so a missing competing phase is likelier than usual.", "Spin–orbit coupling, left out unless a result names it, is strong in At. In our r²SCAN tests it raised four astatides' formation energies by 0.2 eV per At atom, lowered KAtF₄'s by as much, and narrowed the astatides' gaps by up to 0.9 eV.", "The ground state's band edges weren't searched for again with spin–orbit coupling, so its gap with that may be too wide. The ground state's two gaps alone don't show whether spin–orbit coupling has inverted the bands.", "Without a U, the gap in r²SCAN+rVV10 of a compound with moments on an open d shell can be several times too narrow.", "With spin–orbit coupling a gap in r²SCAN+rVV10 is usually too narrow, unless the bands are inverted, so it needn't be nearer the real one than the gap without.", "r²SCAN+rVV10 can choose the wrong magnetic order, or give one to a crystal that really has none."], "structure": {"cell": {"a": 7.364, "c": 6.828}, "sites": [["Zr", "1a", 0, 0, 0], ["V", "1b", 0, 0, 0.5], ["At", "6k", 0.325, 0, 0.2548]], "relaxed_in": "r²SCAN+rVV10", "starting_structure": "a guess, made by putting other elements into another crystal's structure, with its cell estimated from like compounds, by learned potentials and a fit to DFT's volumes"}, "values": {"neel_temperature_K": 34, "mean_field_temperature_K": 121, "curie_weiss_temperature_K": -116, "model_keeps_the_order": true, "magnon_bandwidth_meV": 22, "fastest_magnon_speed_km_per_s": 22, "slowest_magnon_speed_km_per_s": 3.4, "mean_spins_with_what_they_induce_μB": {"V": 2.9}, "chief_couplings": [{"pair": "V–V", "distance_Å": 6.83, "neighbours": 2, "spins": "opposed", "J_meV": -15.0}, {"pair": "V–V", "distance_Å": 7.36, "neighbours": 6, "spins": "parallel", "J_meV": 0.11}, {"pair": "V–V", "distance_Å": 10.04, "neighbours": 6, "spins": "opposed", "J_meV": -0.17}, {"pair": "V–V", "distance_Å": 10.04, "neighbours": 6, "spins": "opposed", "J_meV": -0.01}]}, "ground_state": {"method": "r²SCAN+rVV10", "program": "dft", "energy_above_hull_meV_per_atom": 0, "magnetic_order": "antiferromagnetic"}, "notes_on_the_results": {"notes": ["In this calculation it is an insulator.", "All of one atom's couplings add up to: V +31.4 meV. In such a sum each counts as positive where it favours this order. The model fades them out between 7 and 14 Å, and each sum is of the faded ones, though the chief couplings are given whole. In the model, parallel spins lie 31 meV per spin above this order, with the structure held.", "In the model this order is stable against every small turn, so no spiral, canting or other order lies lower.", "The response is on a k-mesh of 48 points, with a smearing of 0.05 eV."]}, "run_times": {"this_property": ["r²SCAN single point (16 atoms, 32 k-points, spin-polarised, light settings): 71 s on 4 vCPUs (Intel Xeon).", "r²SCAN single point with exchange couplings (16 atoms, 48 k-points, spin-polarised): 7.9 min on 16 vCPUs (Intel Xeon).", "UppASD, classical Heisenberg Monte Carlo temperature scan with the model's ground state and spin waves (2 spins and 28 couplings per cell, supercells of some thousands of spins): 94 s on 2 vCPUs (AMD EPYC).", "Together these used 2.2 vCPU-hours."]}}